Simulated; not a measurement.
{"film": "amorphous In–Ga–Zn oxide (In:Ga:Zn = 1:2:1)", "defect": "an added N₂ molecule", "series": "N₂ molecules in amorphous In–Ga–Zn oxide (In:Ga:Zn = 1:2:1), from site to site", "method": "Plane-wave PAW DFT in our DFT code, at the one k-point (¼, ¼, ¼) and at the film's own fixed lattice. r²SCAN found the structures, with the middle of a smooth cutoff at 330 eV in the searches and then at 540 eV. HSE06, DD-PBE0 and HISS are single points at those structures, at 510 eV. DD-PBE0 has 1/ε∞ = 0.287 of exact exchange, by the film's calculated ε∞, and HISS is a double range-separated hybrid. An even number of electrons was relaxed without spin, and then tested for a lower magnetic state in r²SCAN, but not in the hybrids. \"HSE06, relaxed\" is no single point, but has each structure converged again in HSE06. At each charge DFT relaxed starting structures about the site. Where a first round of those gave a form of the wanted sort, with an even number of electrons, a learned potential proposed more. The lowest form of that sort was taken, which needn't be the lowest in the cell. Where hops were searched, it then settled, step by step, into any lower minimum that it reaches with its charge kept, either over less than 0.2 eV or, if that minimum is no hop away, by a way no higher than its lowest hop. The film wasn't annealed about it. Only whole, neutral N₂ was searched. The first starts lay within about 3.5 Å of the chosen O, and were followed wherever they relaxed to. No dispersion correction was added, which would lower a molecule's energy in the film. Its turning and rattling are treated as harmonic vibrations, which is crude in a wide void. A hop moves the defect by over 1.5 Å, or changes which anions are bonded to each other. It keeps its charge all the way, and in r²SCAN has a barrier back of at least 0.15 eV. Ways on which the charge leaves for a band weren't aimed at, and don't count. A hop may only cross the void that it's in, and leaving that can take several times as much, so the lowest doesn't show how mobile it is. It starts beside its cell's widest void, so the barriers to leaving that are probably higher than those between narrower places. A hop's barrier is r²SCAN's highest saddle over the start, with no zero-point energy or correction for images. Where it has several, those within 0.1 eV of that one were tested too, and some lower ones, as where its prefactor is large. Its rate adds the waiting time over any of them that lengthens the wait by a quarter or more in some method. An untested one may still be the slowest. A rate is along that one way, and counts no time in any minimum but the start. A hop's end may fall further. A single hop may be undone, so these aren't the activation energies of diffusion. Climbing-image nudged elastic bands (NEBs) ran towards the likeliest neighbouring minima. A saddle was sought at each hump, and any that converged was relaxed down both sides, until saddles, or NEBs with no hump, joined the two ends, or a few rounds had run. The lowest hops found are given, with each sort of end in turn. Rates are from harmonic transition-state theory with quantum modes and no thermal expansion, times Skodje and Truhlar's tunnelling factor for a parabolic barrier. A prefactor is one saddle's rate divided by exp(−barrier/kT), so it includes the zero-point energy, which the barrier leaves out. Every method's rate has r²SCAN's prefactor, in which any other mode within 15 cm⁻¹ of zero counts as 15. The modes are the whole cell's, at the lower cutoff. Structures and charges are r²SCAN's. A way that was still unjoined after a few rounds of NEBs was dropped, unless those put it under every joined hop, in which case more were run. In, Ga and Zn count as bonded to O, F or N within 2.65, 2.35 and 2.5 Å, and to Cl within 0.35 more. Two anions are bonded within 2.1 Å, or 2.3 with Cl. A metal's count of O leaves out an added O₂. Its bond to O is broken or made if it passes that length by 0.15 Å on both sides.", "film's_making": "The film is modelled by 8 cubic, periodic and stoichiometric cells of 171 atoms, with no surface and no hydrogen of their own. A learned potential cooled each from a melt, at 10 K/ps from 1,900 to 700 K, at no pressure. r²SCAN relaxed the cells to zero pressure, though a cube keeps a shear stress of about 1 GPa, and aged them: it put a vacancy (neutral, and +2) or a proton at each O, or a hydride beside each metal atom, relaxed, undid that and relaxed again, and kept any form that was over 0.04 eV lower with no O–O or metal–metal bond. A wider search can still find lower ones. A sputtered or ALD film isn't made so, and its structure may differ.", "known_errors": "At 14 sites of seven such defects in two compositions, r²SCAN's search was repeated with about twice the starts and paths. Two, of F and Cl in an O's place, found lower starts and hadn't ended. Of the others' 14 lowest barriers, eight stayed within 0.05 eV, and six fell, by 3 to 23%, so a lower hop is often missed. Converged again in cells four times as large, in r²SCAN at the lower cutoff, 13 barriers moved by 0.06 eV (root mean square; 4% of their mean), and one of them by about 20%. Another, which moves 26 atoms, didn't converge there. At the same structures, 94 r²SCAN barriers, none of them O₂'s, differed in VASP by 0.05 eV (root mean square; 4% of their mean), and the oxide ion's by 9%. Against the RPA at the same structures, 131 barriers of F, Cl, N₂ and the oxide ion differed by 8% in r²SCAN, 4% in HSE06, 5% in DD-PBE0 and 14% in HISS (root mean squares, over their mean of 1.3 eV). These defects' prefactors weren't tested, and nor was the harmonic approximation.", "lab_check": "We know of no measured barrier or rate that is surely this defect's, so these values are unchecked.", "cell": {"atoms": "In18 Ga36 Zn18 O99", "side_Å": 12.86, "film's_density_g/cm³": 5.66}, "site": "cell 1, site 104, an O that was chosen beside its cell's widest void", "charges": [{"charge": "0", "start": {"it_is": "an N₂ molecule", "bonds": ["N–N at 1.095 Å"], "its_anions": [{"atom": "N", "its_metals_(and_how_many_O_each_has)": "none", "Bader_charge_e": 0.0}, {"atom": "N", "its_metals_(and_how_many_O_each_has)": "none", "Bader_charge_e": -0.09}]}, "search": "12 relaxations at neighbouring places, 15 NEBs and 15 saddles, some of which may be the same", "hops": [{"hop": "N₂ moves to another place", "its_move_Å": 2.75, "saddles_on_the_way": 1, "film's_change": {"furthest_move": "N by 3.16 Å", "move_over_0.5_Å": "2 N, 2 O, 1 Ga, 1 Zn and 1 In", "bonds_broken": "1 In–O and 2 Zn–O", "bonds_made": "2 In–O and 1 Ga–O"}, "saddle": {"its_unstable_mode_moves_most": "O", "bonds": ["N–N at 1.102 Å"], "its_anions": [{"atom": "N", "its_metals_(and_how_many_O_each_has)": "none", "Bader_charge_e": 0.07}, {"atom": "N", "its_metals_(and_how_many_O_each_has)": "Zn at 2.10 Å (4 O)", "Bader_charge_e": -0.2}], "moving_O's_metals": "Ga at 1.80 Å (4 O), Zn at 1.90 Å (4 O)", "atoms_within_3.5_Å_of_the_moving_O_xyz": "O 0.00 0.00 0.00; Ga 1.09 1.38 -0.38; Zn -0.59 -1.44 -1.10; N -1.17 0.99 -2.02; Ga 2.23 -0.50 1.26; O 2.66 0.24 -0.44; O 1.10 2.40 1.24; N -0.33 1.00 -2.73; O -0.51 -2.89 0.21; O 1.30 0.00 2.75; Ga 0.34 1.60 2.73; O 2.13 -2.29 0.76; O 0.82 -1.99 -2.44; O 0.93 2.72 -1.59; O -2.56 -1.03 1.86; O -1.42 1.26 2.91", "imaginary_wavenumber_cm⁻¹": 72}, "end": {"it_is": "an N₂ molecule", "bonds": ["N–N at 1.101 Å"], "its_anions": [{"atom": "N", "its_metals_(and_how_many_O_each_has)": "none", "Bader_charge_e": 0.08}, {"atom": "N", "its_metals_(and_how_many_O_each_has)": "Zn at 2.09 Å (4 O)", "Bader_charge_e": -0.2}]}, "end_over_the_start_eV": {"r²SCAN": 2.01, "HSE06": 2.15, "DD-PBE0": 2.16, "HISS": 2.25, "HSE06, relaxed": 2.15}, "barrier_eV": {"r²SCAN": 2.17, "HSE06": 2.3, "DD-PBE0": 2.31, "HISS": 2.36, "HSE06, relaxed": 2.3}, "barrier's_range_across_methods": {"eV": 0.19, "percent_of_their_mean": 8}, "zero-point_change_eV": 0.03, "rates": {"100 °C": {"prefactor_THz": 0.65, "log10_of_the_rate_per_second": {"r²SCAN": -17.5, "HSE06": -19.2, "DD-PBE0": -19.4, "HISS": -20.1, "HSE06, relaxed": -19.2}, "range_in_decades": 2.5}, "250 °C": {"prefactor_THz": 0.71, "log10_of_the_rate_per_second": {"r²SCAN": -9.1, "HSE06": -10.3, "DD-PBE0": -10.4, "HISS": -10.9, "HSE06, relaxed": -10.3}, "range_in_decades": 1.8}, "400 °C": {"prefactor_THz": 0.73, "log10_of_the_rate_per_second": {"r²SCAN": -4.4, "HSE06": -5.3, "DD-PBE0": -5.4, "HISS": -5.8, "HSE06, relaxed": -5.3}, "range_in_decades": 1.4}}}], "barriers_of_the_other_hops_that_were_found,_in_r²SCAN_at_the_lower_cutoff_eV": [2.89, 3.7, 3.95]}], "note_on_the_runs": "A run of rough relaxations has up to four, with the time of all and the steps of the longest.", "run_times": ["rough r²SCAN relaxations of a search, in our DFT code, 3 runs (173 atoms): 1,074 to 1,356 s each on 4 vCPUs (AMD EPYC, Intel Xeon).", "rough r²SCAN bands, with their saddles and descents, in our DFT code, 15 runs (173 atoms): 227 to 7,362 s each on 4 vCPUs (AMD EPYC, Intel Xeon).", "r²SCAN saddle search and single point, in our DFT code (173 atoms): 297 s on 8 vCPUs (AMD EPYC).", "single points in HSE06, DD-PBE0, HISS, with the search for lower states, in our DFT code, 2 runs (173 atoms): 43 to 65 s each on one H100.", "HSE06 saddle search and single point, in our DFT code (173 atoms): 31 s on one H100.", "r²SCAN relaxation and single point, in our DFT code (173 atoms): 232 s on 8 vCPUs (AMD EPYC).", "HSE06 relaxation and single point, in our DFT code (173 atoms): 23 s on one H100.", "the whole cell's rough r²SCAN force constants, by finite differences, in our DFT code, 2 runs (173 atoms): 245 to 295 s each on one H100."]}